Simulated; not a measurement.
{"material": "P-4m2 Ga₂AsP(100) [zincblende (110)] on Pm-3m Ca₃PN(110)", "family": "junctions of semiconductors and insulators", "design": {"substrate": "Ca3PN", "film": "Ga2AsP", "fit": 1}, "method": "One abrupt interface between two stoichiometric slabs in vacuum, at 0 K, with the film strained to the substrate. Indices are on the axes of each space group's standard setting. Each crystal was relaxed beforehand in r²SCAN+rVV10 in VASP. The learned potential PET-MAD ranked its faces and endings, and with D3 chose the arrangement, and but for magnetic metals and some other magnets set the film's thinning and inner displacements and each slab's far face, which DFT holds as they are. r²SCAN+rVV10 in our DFT code (PAW, 480 eV, dipole correction) relaxed up to 6 Å on each side of the interface, and the same atoms of each slab alone, for up to three pairs of endings. The values are those of the pair with the highest work of separation less the cost of its two cuts, which is the potential's less what the bare slabs gain in DFT. Band edges are those of the unstrained bulk crystals in HSE06, plus any spin–orbit shift from r²SCAN in VASP, lined up by the atoms' potentials in each slab's middle, and followed to the interface along any field there.", "check_against_measurements": {"summary": "The valence offsets were compared with published measurements on 103 pairs, whatever face was measured, and the conduction offsets on 40, many of them derived from measured gaps. They were 0.91 and 0.93 eV off (root mean square). Half of the valence offsets were within 0.38 eV, but 19 missed by over 1 eV, and the worst by 3.9 eV. Sorted afterwards, those with a face that is said to be made neutral by a partly filled plane, or with a warning of a field, did no better than predicting no change, and those with a gap of over 6 eV were about 1.2 eV off. The work and the dipole are unchecked. About a fifth of the library was added after this comparison: most of its magnets, ordered alloys and semimetals, every crystal of over 24 atoms, and those with Pr, Nd or a noble gas.", "properties": {"valence offset": {"bar": "missed, with a mean error in a change of 0.92 eV, against a bar of 0.35 and 1.76 for predicting no change", "least_change_taken_as_resolved": "0.95 eV"}, "conduction offset": {"bar": "missed, with a mean error in a change of 0.70 eV, against a bar of 0.35 and 1.42 for predicting no change", "least_change_taken_as_resolved": "0.95 eV"}}}, "warnings": ["Under this face, Ga₂AsP's ordered cell has planes with unlike shares of As and P, where a random alloy's are alike. So its bare levels and the values belong to this ordering and ending, and needn't be the alloy's.", "Ga₂AsP is a small ordered cell, which stands for a crystal whose mixed atoms are usually disordered. Its gap and band edges may differ from a random one's by a few tenths of an eV.", "Nothing tests how far the two crystals would react in time, or whether this interface could be grown. Other faces, endings or oxygen contents can give very different values."], "caution": "Some of these results are doubtful; see the notes after them.", "substrate": {"formula": "Ca3PN", "space_group": "Pm-3m", "lattice_lengths_A": [4.697, 4.697, 4.697], "face": "(110)", "cells_in_the_ending": 1, "outer_planes_before_relaxing": "Ca, CaPN at 1.7 Å (the cut goes through a plane of Ca₂, and leaves it partly filled, with Ca)", "on_the_relaxed_bare_face": "each element's outermost atom lies at a depth of 0.0 Å for Ca, 1.0 Å for N and 1.3 Å for P", "hse06_gap_eV": 1.62, "r2scan_rvv10_gap_without_spin_orbit_coupling_eV": 1.11, "spin_orbit_coupling_included": false, "bare_ionisation_energy_eV": 2.18, "bare_electron_affinity_eV": 0.56}, "film": {"formula": "Ga2AsP", "space_group": "P-4m2", "lattice_lengths_A": [3.912, 3.912, 5.561], "face": "(100)", "cells_in_the_ending": 1, "outer_planes_before_relaxing": "GaP, GaAs at 2.0 Å", "on_the_relaxed_bare_face": "each element's outermost atom lies at a depth of 0.0 Å for P, 0.6 Å for Ga and 2.2 Å for As", "note": "The lattice lengths are the unstrained crystal's, and the bare levels the strained film's.", "hse06_gap_eV": 1.76, "r2scan_rvv10_gap_without_spin_orbit_coupling_eV": 1.45, "spin_orbit_coupling_included": true, "bare_ionisation_energy_eV": 5.34, "bare_electron_affinity_eV": 3.58}, "fit": "3 cells of Ga₂AsP(100) on 2 of Ca₃PN(110), with [011] along [1-10], in 62.4 Å² and 142 atoms; the film is strained by −2.0% and −2.5% in the plane and +1.5% along its normal", "values": {"valence_offset_eV": -1.04, "conduction_offset_eV": -0.9, "work_of_separation_J_per_m2": 0.8, "shortest_distance_across_A": 2.4, "interface_dipole_eV": 2.12, "alignment": "staggered (type II), with the lower conduction edge in Ga₂AsP and the higher valence edge in Ca₃PN"}, "standard_errors": {}, "definitions": {"valence_offset_eV": "The film's valence edge less the substrate's.", "conduction_offset_eV": "The film's conduction edge less the substrate's.", "work_of_separation_J_per_m2": "The energy to part the interface into two relaxed slabs, with the film still strained.", "shortest_distance_across_A": "The shortest distance between an atom of the substrate and one of the film.", "interface_dipole_eV": "How far joining raises the film's levels against the substrate's, from where a common vacuum level puts them."}, "search": ["the learned potential PET-MAD, with D3's dispersion, relaxed 32 placings of 2 pairs of endings, and has a work of separation of 0.92 J/m² for this one", "Ca₃PN ends, before relaxing and in one cell of its face, in Ca, CaPN at 1.7 Å (the cut goes through a plane of Ca₂, and leaves it partly filled, with Ca)", "Ga₂AsP ends, before relaxing and in one cell of its face, in GaP, GaAs at 2.0 Å", "Ga₂AsP's indices are on its ordered cell's axes, and its (100) is the (110) face of its parent zincblende"], "other_endings": ["in the same DFT with Ga₂AsP ending in GaAs, GaP at 2.0 Å, which ranks 0.28 J/m² behind: valence offset −1.30 eV, conduction offset −1.16 eV, dipole +1.83 eV and work of separation 0.52 J/m², with a bare ionisation energy of 5.31 eV for Ga₂AsP and As–Ca nearest across (its joined cell's furthest atom, of Ca, moved 0.77 Å; less sure, for charge in r²SCAN's own bands)"], "bonding": "shortest distance across 2.40 Å (Ga–P, the film's atom first); contacts within 1.17 times their covalent radii and 0.7 Å of both atoms' shortest: Ga–P 1.6 per nm² at 2.40 Å, P–Ca 4.8 per nm² at 2.80–3.08 Å, Ga–Ca 1.6 per nm² at 3.07 Å", "structure": {"cell_A": [[0.0, 6.643, 0.0], [-9.395, 0.0, 0.0], [0.0, 0.0, 60.48]], "symbols": "Ca Ca P N Ca Ca Ca P N Ca Ca Ca P N Ca Ca Ca P N Ca Ca Ca P N Ca Ca Ca P N Ca Ca Ca P N Ca Ca Ca P N Ca Ca Ca P N Ca Ca Ca P N Ca Ca Ca P N Ca Ca Ca P N Ca Ca Ca P N Ca Ca Ca P N Ca Ga As Ga P Ga As Ga P Ga As Ga P Ga As Ga P Ga As Ga P Ga As Ga P Ga As Ga P Ga As Ga P Ga As Ga P Ga As Ga P Ga As Ga P Ga As Ga P Ga As Ga P Ga As Ga P Ga As Ga P Ga As Ga P Ga As Ga P Ga As Ga P", "substrate_atoms": 70, "positions_from_the_learned_potential_A": [[-2.35, 5.43, 7.0], [-4.7, 3.08, 8.04], [-4.7, 6.52, 8.35], [-2.35, 3.47, 8.06], [-2.35, 1.42, 9.52], [-2.35, 4.7, 10.03], [-4.7, 0.04, 11.43], [-4.7, 3.27, 11.49], [-2.35, 6.62, 11.42], [-2.35, 4.98, 13.07], [-2.35, 1.66, 13.07], [-4.7, 3.32, 14.73], [-4.7, 0.0, 14.73], [-2.35, 3.32, 14.73], [-2.35, 1.66, 16.39], [-2.35, 4.98, 16.39], [-4.7, 0.0, 18.05], [-4.7, 3.32, 18.05], [-2.35, 0.0, 18.05], [-2.35, 4.98, 19.71], [-2.35, 1.66, 19.71], [-4.7, 3.32, 21.38], [-4.7, 0.0, 21.38], [-2.35, 3.32, 21.38], [-2.35, 1.66, 23.04], [-2.35, 4.98, 23.04], [-4.69, 0.25, 24.66], [-4.7, 3.29, 24.35], [-2.33, 6.61, 24.72], [-2.72, 4.63, 26.11], [-2.26, 1.4, 26.7], [-4.74, 2.7, 28.61], [-4.65, 6.58, 27.57], [-2.47, 3.37, 27.99], [-2.51, 5.29, 29.24], [-7.05, 5.43, 7.0], [-0.0, 3.08, 8.04], [-0.01, 6.52, 8.35], [-7.05, 3.47, 8.06], [-7.05, 1.42, 9.52], [-7.05, 4.7, 10.03], [-0.0, 0.04, 11.43], [-0.01, 3.27, 11.49], [-7.05, 6.62, 11.42], [-7.05, 4.98, 13.07], [-7.05, 1.66, 13.07], [0.0, 3.32, 14.73], [0.0, 0.0, 14.73], [-7.05, 3.32, 14.73], [-7.05, 1.66, 16.39], [-7.05, 4.98, 16.39], [0.0, 0.0, 18.05], [0.0, 3.32, 18.05], [-7.05, 0.0, 18.05], [-7.05, 4.98, 19.71], [-7.05, 1.66, 19.71], [0.0, 3.32, 21.38], [0.0, 0.0, 21.38], [-7.05, 3.32, 21.38], [-7.05, 1.66, 23.04], [-7.05, 4.98, 23.04], [-0.01, 6.5, 24.67], [-9.37, 3.3, 24.58], [-7.07, 6.61, 24.75], [-6.71, 4.59, 26.05], [-7.14, 1.41, 26.66], [-9.39, 3.3, 28.33], [-0.04, 6.59, 28.4], [-6.96, 3.4, 28.01], [-6.75, 5.43, 29.04], [-6.25, 1.6, 52.72], [-7.13, 3.68, 53.48], [-6.45, 4.64, 51.31], [-7.24, 0.21, 51.14], [-6.49, 1.27, 49.17], [-7.22, 3.55, 49.24], [-6.45, 4.64, 47.23], [-7.25, 0.2, 47.23], [-6.5, 1.24, 45.24], [-7.24, 3.52, 45.24], [-6.45, 4.64, 43.26], [-7.25, 0.2, 43.26], [-6.5, 1.24, 41.27], [-7.24, 3.52, 41.27], [-6.45, 4.64, 39.29], [-7.25, 0.2, 39.29], [-6.5, 1.24, 37.3], [-7.24, 3.52, 37.3], [-6.41, 4.67, 35.4], [-7.27, 0.18, 35.35], [-6.48, 1.24, 33.43], [-7.33, 3.46, 33.52], [-6.37, 4.94, 32.02], [-7.02, 0.39, 31.34], [-9.38, 3.81, 52.72], [-0.87, 5.89, 53.48], [-0.18, 0.21, 51.31], [-0.97, 2.42, 51.14], [-0.22, 3.48, 49.17], [-0.96, 5.77, 49.24], [-0.19, 0.22, 47.23], [-0.98, 2.41, 47.23], [-0.24, 3.45, 45.24], [-0.98, 5.73, 45.24], [-0.19, 0.22, 43.26], [-0.98, 2.41, 43.26], [-0.24, 3.45, 41.27], [-0.98, 5.73, 41.27], [-0.19, 0.22, 39.29], [-0.98, 2.41, 39.29], [-0.24, 3.45, 37.3], [-0.98, 5.73, 37.3], [-0.24, 0.19, 35.22], [-0.97, 2.43, 35.3], [-0.32, 3.52, 33.31], [-0.89, 5.84, 33.03], [-9.35, 0.47, 30.82], [-0.86, 2.66, 31.18], [-3.12, 6.03, 52.72], [-4.0, 1.46, 53.48], [-3.31, 2.43, 51.31], [-4.1, 4.63, 51.14], [-3.35, 5.7, 49.17], [-4.09, 1.34, 49.24], [-3.32, 2.43, 47.23], [-4.11, 4.63, 47.23], [-3.37, 5.67, 45.24], [-4.11, 1.3, 45.24], [-3.32, 2.43, 43.26], [-4.11, 4.63, 43.26], [-3.37, 5.67, 41.27], [-4.11, 1.3, 41.27], [-3.32, 2.43, 39.29], [-4.11, 4.63, 39.29], [-3.37, 5.67, 37.3], [-4.11, 1.3, 37.3], [-3.29, 2.42, 35.36], [-4.07, 4.61, 35.31], [-3.27, 5.62, 33.32], [-4.08, 1.24, 33.39], [-3.07, 2.6, 31.75], [-4.23, 4.56, 31.31]], "relaxed_positions_A": [[-2.35, 5.43, 7.0], [-4.7, 3.08, 8.04], [-4.7, 6.52, 8.35], [-2.35, 3.47, 8.06], [-2.35, 1.42, 9.52], [-2.35, 4.7, 10.03], [-4.7, 0.04, 11.43], [-4.7, 3.27, 11.49], [-2.35, 6.62, 11.42], [-2.35, 4.98, 13.07], [-2.35, 1.66, 13.07], [-4.7, 3.32, 14.73], [-4.7, 0.0, 14.73], [-2.35, 3.32, 14.73], [-2.35, 1.66, 16.39], [-2.35, 4.98, 16.39], [-4.7, 0.0, 18.05], [-4.7, 3.32, 18.05], [-2.35, 0.0, 18.05], [-2.35, 4.98, 19.71], [-2.35, 1.66, 19.71], [-4.7, 3.32, 21.38], [-4.7, 0.0, 21.38], [-2.35, 3.32, 21.38], [-2.35, 1.66, 23.04], [-2.35, 4.98, 23.04], [-4.69, 0.22, 24.66], [-4.71, 3.27, 24.42], [-2.33, 6.6, 24.75], [-2.71, 4.65, 26.12], [-2.27, 1.44, 26.66], [-4.74, 2.75, 28.55], [-4.65, 6.61, 27.59], [-2.47, 3.42, 28.03], [-2.55, 5.35, 29.24], [-7.05, 5.43, 7.0], [-0.0, 3.08, 8.04], [-0.01, 6.52, 8.35], [-7.05, 3.47, 8.06], [-7.05, 1.42, 9.52], [-7.05, 4.7, 10.03], [-0.0, 0.04, 11.43], [-0.01, 3.27, 11.49], [-7.05, 6.62, 11.42], [-7.05, 4.98, 13.07], [-7.05, 1.66, 13.07], [0.0, 3.32, 14.73], [0.0, 0.0, 14.73], [-7.05, 3.32, 14.73], [-7.05, 1.66, 16.39], [-7.05, 4.98, 16.39], [0.0, 0.0, 18.05], [0.0, 3.32, 18.05], [-7.05, 0.0, 18.05], [-7.05, 4.98, 19.71], [-7.05, 1.66, 19.71], [0.0, 3.32, 21.38], [0.0, 0.0, 21.38], [-7.05, 3.32, 21.38], [-7.05, 1.66, 23.04], [-7.05, 4.98, 23.04], [-0.01, 6.53, 24.62], [-9.37, 3.26, 24.7], [-7.07, 6.6, 24.77], [-6.72, 4.62, 26.06], [-7.13, 1.47, 26.61], [-9.4, 3.32, 28.32], [-0.05, 6.63, 28.46], [-6.97, 3.46, 28.04], [-6.77, 5.51, 29.04], [-6.24, 1.59, 52.76], [-7.12, 3.67, 53.52], [-6.43, 4.64, 51.35], [-7.22, 0.2, 51.18], [-6.47, 1.26, 49.21], [-7.21, 3.55, 49.28], [-6.44, 4.64, 47.27], [-7.23, 0.19, 47.27], [-6.49, 1.23, 45.28], [-7.23, 3.51, 45.28], [-6.44, 4.64, 43.3], [-7.23, 0.19, 43.3], [-6.49, 1.23, 41.31], [-7.23, 3.51, 41.31], [-6.44, 4.64, 39.33], [-7.23, 0.19, 39.33], [-6.49, 1.23, 37.34], [-7.23, 3.51, 37.34], [-6.4, 4.66, 35.42], [-7.26, 0.18, 35.4], [-6.47, 1.22, 33.46], [-7.32, 3.45, 33.54], [-6.37, 4.92, 32.02], [-7.03, 0.39, 31.37], [-9.37, 3.81, 52.76], [-0.85, 5.89, 53.52], [-0.17, 0.21, 51.35], [-0.96, 2.42, 51.18], [-0.21, 3.48, 49.21], [-0.94, 5.76, 49.28], [-0.18, 0.21, 47.27], [-0.97, 2.41, 47.27], [-0.22, 3.45, 45.28], [-0.96, 5.73, 45.28], [-0.18, 0.21, 43.3], [-0.97, 2.41, 43.3], [-0.22, 3.45, 41.31], [-0.96, 5.73, 41.31], [-0.18, 0.21, 39.33], [-0.97, 2.41, 39.33], [-0.22, 3.45, 37.34], [-0.96, 5.73, 37.34], [-0.23, 0.18, 35.24], [-0.96, 2.42, 35.35], [-0.32, 3.52, 33.35], [-0.87, 5.85, 33.07], [-9.34, 0.5, 30.81], [-0.84, 2.68, 31.22], [-3.11, 6.02, 52.76], [-3.98, 1.46, 53.52], [-3.3, 2.42, 51.35], [-4.09, 4.63, 51.18], [-3.34, 5.69, 49.21], [-4.07, 1.33, 49.28], [-3.31, 2.43, 47.27], [-4.1, 4.62, 47.27], [-3.35, 5.66, 45.28], [-4.1, 1.3, 45.28], [-3.31, 2.43, 43.3], [-4.1, 4.62, 43.3], [-3.35, 5.66, 41.31], [-4.1, 1.3, 41.31], [-3.31, 2.43, 39.33], [-4.1, 4.62, 39.33], [-3.35, 5.66, 37.34], [-4.1, 1.3, 37.34], [-3.28, 2.41, 35.38], [-4.06, 4.61, 35.35], [-3.25, 5.62, 33.36], [-4.07, 1.24, 33.4], [-3.06, 2.6, 31.73], [-4.2, 4.58, 31.38]], "largest_force_eV_per_A": 0.028}, "notes_on_the_results": {"warnings": ["Ca₃PN's bare levels, and so the dipole, are those of its partly filled plane, and may be far from a real surface's. So may the line-up, where the crystals hardly bond."]}, "run_times": ["structure search with the learned potential PET-MAD and D3 (142 atoms): 250 s on 16 vCPUs (AMD EPYC).", "r²SCAN+rVV10 potentials and edges of a bulk crystal in our DFT code, 2 runs (4 to 5 atoms): 4 to 7 s each on 16 vCPUs (AMD EPYC, Intel Xeon).", "HSE06 band edges of a bulk crystal in our DFT code, 2 runs (4 to 5 atoms): 6 to 7 s each on 16 vCPUs (AMD EPYC).", "r²SCAN+rVV10 relaxation of a slab in our DFT code, 5 runs (70 to 142 atoms): 74 to 992 s each on 16 vCPUs (Intel Xeon).", "r²SCAN+rVV10 single point of a slab in our DFT code, 5 runs (70 to 142 atoms): 48 to 596 s each on 16 vCPUs (Intel Xeon)."]}